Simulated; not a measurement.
{"material": "P-6m2 TaN(10-10) on P-4m2 Si₃Ge(210) [diamond structure (310)]", "family": "metals on semiconductors and insulators", "design": {"substrate": "Si3Ge", "film": "TaN P-6m2", "fit": 1}, "method": "One abrupt interface between two stoichiometric slabs in vacuum, at 0 K, with the film strained to the substrate. Indices are on the axes of each space group's standard setting. Each crystal was relaxed beforehand in r²SCAN+rVV10 in VASP. The learned potential PET-MAD ranked its faces and endings, and with D3 chose the arrangement, and but for magnetic metals and some other magnets set the film's thinning and inner displacements and each slab's far face, which DFT holds as they are. r²SCAN+rVV10 in our DFT code (PAW, 480 eV, dipole correction) relaxed up to 6 Å on each side of the interface, and the same atoms of each slab alone, for up to three pairs of endings. The values are those of the pair with the highest work of separation less the cost of its two cuts, which is the potential's less what the bare slabs gain in DFT. Band edges are those of the unstrained bulk crystals in HSE06, plus any spin–orbit shift from r²SCAN in VASP, lined up by the atoms' potentials in each slab's middle, and followed to the interface along any field there.", "check_against_measurements": {"summary": "The barriers were compared with published measurements on 249 pairs, whatever face was measured and with a pair's two barriers related by its measured gap, and were 0.45 eV off for electrons and 0.53 for holes (root mean square), with the largest misses on wide gaps. Their differences between two substrates under one metal beat predicting none, though for electrons only narrowly without the gaps of over 5 eV, but those between two metals on one substrate didn't: they were 0.44 eV off against 0.38, though 70% of those measured at 0.2 eV or more had the right sign. The works were compared with those of 62 pairs, mostly from liquid drops on ceramics or glass and then raised by 28% (the median by which the solid metals' calculated surface energies exceed their liquids' measured surface tensions), and were 0.76 J/m² too high on average, most of all on nitrides, SiC and diamond, and their differences were worse than predicting none (1.04 against 0.54 J/m²). The dipole is unchecked. Where two metals' barriers were calculated to differ by 0.65 eV or more, the measured difference was typically a third of that, so a ranking of metals is the calculation's, and may not hold in real contacts. The 25 electron barriers that were calculated at 0.6 eV or less, with 1.5 eV or more for holes, were 0.5 eV too low on average. About a fifth of the library was added after this comparison: most of its magnets, ordered alloys and semimetals, every crystal of over 24 atoms, and those with Pr, Nd or a noble gas. Eleven electron barriers with those metals, seven of them Cr's, were then 0.77 eV off, or 0.43 without Cr on BN, which was 2.2 eV too low. Three more were stopped unfinished.", "properties": {"electron barrier": {"bar": "missed, with an error in a change of substrate of 0.63 eV, against a bar of 0.40 and 1.31 for predicting no change", "least_change_taken_as_resolved": "0.65 eV"}, "hole barrier": {"bar": "missed, with an error in a change of substrate of 0.80 eV, against a bar of 0.40 and 1.71 for predicting no change", "least_change_taken_as_resolved": "0.8 eV"}}, "failed": {"a barrier's change between two metals on one substrate": "an error of 0.44 eV, against a bar of 0.40 and 0.38 for predicting no change", "work of separation": "an error in a change of 1.04 J/m², against a bar of 0.45 and 0.54 for predicting no change"}}, "known_limit": "Against measurements of liquid metals on crystals with a gap, this method's works of separation did worse than predicting no change. They are those of ideal, clean faces, and can be many times the measured ones, above all on diamond, SiC and nitrides.", "warnings": ["Under this face, Si₃Ge's ordered cell has planes with unlike shares of Si and Ge, where a random alloy's are alike. So its bare levels and the values belong to this ordering and ending, and needn't be the alloy's.", "Si₃Ge is a small ordered cell, which stands for a crystal whose mixed atoms are usually disordered. Its gap and band edges may differ from a random one's by a few tenths of an eV.", "Nothing tests how far the two crystals would react in time, or whether this interface could be grown. Other faces, endings or oxygen contents can give very different values."], "caution": "Some of these results are doubtful; see the notes after them.", "substrate": {"formula": "Si3Ge", "space_group": "P-4m2", "lattice_lengths_A": [3.868, 3.868, 5.496], "face": "(210)", "cells_in_the_ending": 1, "outer_planes_before_relaxing": "Si, SiGe at 0.9 Å, Si₂ at 1.7 Å, SiGe at 2.6 Å (the cut goes through a plane of Si₂, and leaves it partly filled, with Si)", "on_the_relaxed_bare_face": "each element's outermost atom lies at a depth of 0.0 Å for Si and 1.1 Å for Ge", "hse06_gap_eV": 0.82, "r2scan_rvv10_gap_without_spin_orbit_coupling_eV": 0.47, "spin_orbit_coupling_included": true, "bare_ionisation_energy_eV": 5.1, "bare_electron_affinity_eV": 4.27}, "film": {"formula": "TaN", "space_group": "P-6m2", "lattice_lengths_A": [2.931, 2.931, 2.881], "face": "(10-10)", "cells_in_the_ending": 1, "outer_planes_before_relaxing": "N, Ta at 0.8 Å, N at 2.5 Å", "on_the_relaxed_bare_face": "each element's outermost atom lies at a depth of 0.0 Å for N and 0.6 Å for Ta", "note": "The lattice lengths are the unstrained crystal's, and the bare levels the strained film's.", "bare_work_function_eV": 5.51}, "fit": "6 cells of TaN(10-10) on 1 of Si₃Ge(210), with [0001] along [001], in 47.5 Å² and 118 atoms; the film is strained by −1.6% and −4.6% in the plane and +1.4% along its normal", "values": {"electron_barrier_eV": 0.5, "hole_barrier_eV": 0.33, "work_of_separation_J_per_m2": 1.31, "shortest_distance_across_A": 1.8, "interface_dipole_eV": 0.74}, "standard_errors": {}, "definitions": {"electron_barrier_eV": "The substrate's conduction edge less the Fermi level.", "hole_barrier_eV": "The Fermi level less the substrate's valence edge.", "work_of_separation_J_per_m2": "The energy to part the interface into two relaxed slabs, with the film still strained.", "shortest_distance_across_A": "The shortest distance between an atom of the substrate and one of the film.", "interface_dipole_eV": "How far joining raises the film's levels against the substrate's, from where a common vacuum level puts them."}, "search": ["the learned potential PET-MAD, with D3's dispersion, relaxed 32 placings, and has a work of separation of 1.43 J/m² for this one", "Si₃Ge ends, before relaxing and in one cell of its face, in Si, SiGe at 0.9 Å, Si₂ at 1.7 Å, SiGe at 2.6 Å (the cut goes through a plane of Si₂, and leaves it partly filled, with Si)", "TaN ends, before relaxing and in one cell of its face, in N, Ta at 0.8 Å, N at 2.5 Å", "Si₃Ge's indices are on its ordered cell's axes, and its (210) is the (310) face of its parent diamond structure", "the far face of Si₃Ge, away from the interface, is capped with hydrogen, which the count of atoms includes"], "other_endings": [], "bonding": "shortest distance across 1.80 Å (N–Si, the film's atom first); contacts within 1.17 times their covalent radii and 0.7 Å of both atoms' shortest: N–Si 4.2 per nm² at 1.80–1.84 Å, Ta–Ge 2.1 per nm² at 3.16 Å", "structure": {"cell_A": [[5.496, 0.0, 0.0], [0.0, 8.649, 0.0], [0.0, 0.0, 50.4]], "symbols": "Si Ge Si Si Si Ge Si Si Si Ge Si Si Si Ge Si Si Si Ge Si Si Si Ge Si Si Si Ge Si Si Si Ge Si Si Si Ge Si Si Si Ge Si Si Si Ge Si Si Si Ge Si Si Si Ge Si Si H H H H H H Ta N Ta N Ta N Ta N Ta N Ta N Ta N Ta N Ta N Ta N Ta N Ta N Ta N Ta N Ta N Ta N Ta N Ta N Ta N Ta N Ta N Ta N Ta N Ta N Ta N Ta N Ta N Ta N Ta N Ta N", "substrate_atoms": 58, "positions_from_the_learned_potential_A": [[2.99, 4.6, 8.41], [0.11, 1.83, 9.27], [1.39, 6.06, 9.31], [2.69, 7.75, 10.24], [4.09, 3.45, 10.14], [5.5, 5.16, 11.02], [1.4, 0.88, 11.03], [2.75, 2.6, 11.88], [4.1, 6.9, 11.91], [5.49, 0.0, 12.75], [1.41, 4.33, 12.76], [2.75, 6.05, 13.63], [4.08, 1.73, 13.62], [0.0, 3.46, 14.49], [1.4, 7.78, 14.49], [2.75, 0.86, 15.35], [4.09, 5.19, 15.35], [0.0, 6.92, 16.22], [1.4, 2.59, 16.22], [2.75, 4.32, 17.08], [4.09, 0.0, 17.08], [0.0, 1.73, 17.95], [1.4, 6.05, 17.95], [2.75, 7.78, 18.81], [4.09, 3.46, 18.81], [0.0, 5.19, 19.68], [1.4, 0.86, 19.68], [2.75, 2.59, 20.54], [4.09, 6.92, 20.54], [0.0, 0.0, 21.41], [1.4, 4.32, 21.41], [2.75, 6.05, 22.27], [4.09, 1.73, 22.27], [0.0, 3.46, 23.13], [1.4, 7.78, 23.13], [2.75, 0.86, 24.0], [4.09, 5.19, 24.0], [0.0, 6.92, 24.86], [1.4, 2.59, 24.86], [2.71, 4.35, 25.7], [4.1, 0.0, 25.71], [5.49, 1.74, 26.61], [1.37, 6.04, 26.66], [2.83, 7.72, 27.43], [4.04, 3.53, 27.43], [5.38, 5.26, 28.43], [1.51, 0.81, 28.25], [2.65, 2.68, 29.12], [3.85, 6.84, 29.36], [5.47, 8.58, 29.81], [0.89, 3.9, 30.16], [4.53, 2.05, 30.31], [4.03, 5.46, 7.78], [2.48, 3.71, 7.35], [4.93, 0.76, 8.43], [1.05, 2.55, 8.32], [0.54, 6.64, 8.23], [3.54, 8.23, 9.12], [5.48, 6.03, 43.05], [1.36, 7.47, 42.18], [5.48, 7.47, 40.48], [1.36, 0.26, 39.61], [5.48, 6.02, 37.91], [1.36, 7.47, 37.05], [5.48, 7.46, 35.34], [1.37, 0.25, 34.49], [0.01, 0.24, 32.7], [1.36, 7.45, 32.05], [5.48, 3.14, 43.05], [1.36, 4.58, 42.18], [5.48, 4.58, 40.48], [1.36, 6.02, 39.61], [5.48, 3.14, 37.91], [1.36, 4.58, 37.05], [5.48, 4.58, 35.34], [1.36, 6.01, 34.46], [5.46, 6.03, 32.74], [1.32, 4.54, 31.81], [5.48, 0.26, 43.05], [1.36, 1.7, 42.18], [5.48, 1.7, 40.48], [1.36, 3.14, 39.61], [5.48, 0.26, 37.91], [1.36, 1.7, 37.05], [5.49, 1.7, 35.34], [1.36, 3.15, 34.48], [5.49, 3.14, 32.76], [1.39, 1.71, 32.09], [2.73, 6.03, 43.05], [4.11, 7.47, 42.18], [2.74, 7.47, 40.48], [4.11, 0.26, 39.61], [2.73, 6.02, 37.91], [4.11, 7.47, 37.05], [2.74, 7.46, 35.34], [4.11, 0.26, 34.48], [2.72, 0.24, 32.76], [4.11, 7.46, 32.12], [2.73, 3.14, 43.05], [4.11, 4.58, 42.18], [2.74, 4.58, 40.48], [4.11, 6.02, 39.61], [2.73, 3.14, 37.91], [4.11, 4.58, 37.05], [2.74, 4.58, 35.33], [4.11, 6.02, 34.48], [2.74, 6.03, 32.65], [4.11, 4.57, 32.07], [2.73, 0.26, 43.05], [4.11, 1.7, 42.18], [2.74, 1.7, 40.48], [4.11, 3.14, 39.61], [2.73, 0.26, 37.91], [4.11, 1.7, 37.05], [2.74, 1.7, 35.34], [4.11, 3.14, 34.49], [2.73, 3.15, 32.76], [4.1, 1.72, 32.02]], "relaxed_positions_A": [[2.99, 4.6, 8.41], [0.11, 1.83, 9.27], [1.39, 6.06, 9.31], [2.69, 7.75, 10.24], [4.09, 3.45, 10.14], [5.5, 5.16, 11.02], [1.4, 0.88, 11.03], [2.75, 2.6, 11.88], [4.1, 6.9, 11.91], [5.49, 0.0, 12.75], [1.41, 4.33, 12.76], [2.75, 6.05, 13.63], [4.08, 1.73, 13.62], [0.0, 3.46, 14.49], [1.4, 7.78, 14.49], [2.75, 0.86, 15.35], [4.09, 5.19, 15.35], [0.0, 6.92, 16.22], [1.4, 2.59, 16.22], [2.75, 4.32, 17.08], [4.09, 0.0, 17.08], [0.0, 1.73, 17.95], [1.4, 6.05, 17.95], [2.75, 7.78, 18.81], [4.09, 3.46, 18.81], [0.0, 5.19, 19.68], [1.4, 0.86, 19.68], [2.75, 2.59, 20.54], [4.09, 6.92, 20.54], [0.0, 0.0, 21.41], [1.4, 4.32, 21.41], [2.75, 6.05, 22.27], [4.09, 1.73, 22.27], [0.0, 3.46, 23.13], [1.4, 7.78, 23.13], [2.75, 0.86, 24.0], [4.09, 5.19, 24.0], [0.0, 6.92, 24.86], [1.4, 2.59, 24.86], [2.72, 4.35, 25.71], [4.12, 0.01, 25.7], [5.48, 1.75, 26.62], [1.37, 6.05, 26.65], [2.85, 7.72, 27.41], [4.06, 3.53, 27.44], [5.4, 5.27, 28.43], [1.52, 0.8, 28.24], [2.66, 2.66, 29.16], [3.75, 6.76, 29.37], [5.34, 8.57, 29.65], [0.89, 3.91, 30.19], [4.56, 2.05, 30.36], [4.03, 5.46, 7.78], [2.48, 3.71, 7.35], [4.93, 0.76, 8.43], [1.05, 2.55, 8.32], [0.54, 6.64, 8.23], [3.54, 8.23, 9.12], [5.47, 6.03, 43.11], [1.35, 7.47, 42.23], [5.47, 7.47, 40.53], [1.35, 0.26, 39.67], [5.47, 6.02, 37.96], [1.35, 7.47, 37.1], [5.47, 7.46, 35.38], [1.36, 0.26, 34.52], [-0.01, 0.24, 32.79], [1.35, 7.47, 32.11], [5.47, 3.14, 43.11], [1.35, 4.58, 42.23], [5.47, 4.58, 40.53], [1.35, 6.02, 39.67], [5.47, 3.14, 37.96], [1.35, 4.58, 37.1], [5.47, 4.59, 35.38], [1.35, 6.02, 34.48], [5.45, 6.03, 32.78], [1.31, 4.54, 31.86], [5.47, 0.26, 43.11], [1.35, 1.7, 42.23], [5.47, 1.7, 40.53], [1.35, 3.14, 39.67], [5.47, 0.26, 37.96], [1.35, 1.7, 37.1], [5.47, 1.7, 35.39], [1.35, 3.15, 34.51], [5.47, 3.14, 32.82], [1.38, 1.7, 32.14], [2.73, 6.03, 43.11], [4.1, 7.47, 42.23], [2.73, 7.47, 40.53], [4.1, 0.26, 39.67], [2.73, 6.02, 37.96], [4.1, 7.47, 37.1], [2.73, 7.46, 35.38], [4.1, 0.26, 34.52], [2.71, 0.24, 32.81], [4.11, 7.47, 32.19], [2.73, 3.14, 43.11], [4.1, 4.58, 42.23], [2.73, 4.58, 40.53], [4.1, 6.02, 39.67], [2.73, 3.14, 37.96], [4.1, 4.58, 37.1], [2.73, 4.59, 35.37], [4.1, 6.02, 34.51], [2.73, 6.04, 32.71], [4.1, 4.57, 32.12], [2.73, 0.26, 43.11], [4.1, 1.7, 42.23], [2.73, 1.7, 40.53], [4.1, 3.14, 39.67], [2.73, 0.26, 37.96], [4.1, 1.7, 37.1], [2.72, 1.7, 35.39], [4.1, 3.14, 34.52], [2.72, 3.15, 32.8], [4.1, 1.73, 32.07]], "largest_force_eV_per_A": 0.034}, "notes_on_the_results": {"warnings": ["Si₃Ge's bare levels, and so the dipole, are those of its partly filled plane, and may be far from a real surface's. So may the line-up, where the crystals hardly bond."]}, "run_times": ["structure search with the learned potential PET-MAD and D3 (118 atoms): 244 s on 16 vCPUs (AMD EPYC).", "r²SCAN+rVV10 potentials and edges of a bulk crystal in our DFT code (4 atoms): 4 s on 16 vCPUs (AMD EPYC).", "HSE06 band edges of a bulk crystal in our DFT code (4 atoms): 7 s on 16 vCPUs (AMD EPYC).", "r²SCAN+rVV10 relaxation of a slab in our DFT code, 3 runs (58 to 118 atoms): 94 to 283 s each on 16 vCPUs (AMD EPYC, Intel Xeon).", "r²SCAN+rVV10 single point of a slab in our DFT code, 3 runs (58 to 118 atoms): 34 to 219 s each on 16 vCPUs (AMD EPYC)."]}